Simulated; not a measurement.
{"series": "On oxides, TaF₅ hands one F to a metal atom, while the rest of it bonds to an O atom", "what_changes": "the surface", "about": "These values are gathered from the members' own records, and the series may have further members that aren't given here. A pair of members is compared in the methods that have both. The methods disagree on it if two put it in opposite orders, each by more than any stated margin, and it's otherwise too close to tell if one is within that margin. Signs are counted likewise. A percentage is null where the mean size is within the margin. Agreement between methods doesn't show that they're right.", "quantities": [{"quantity": "the barrier from the lowest earlier minimum on the surface to the saddle, in eV", "methods_and_checks": ["A model of a step in thermal atomic layer etching. Materials and reagents are varied systematically, so this pair needn't be a known or workable etch. A star marks what is bound to the surface. Each gas is the one written molecule, though some would condense or form dimers, as those of Al and Ga do strongly. Plane-wave PAW DFT on slabs in the DFT code, with no zero-point terms. A learned potential proposed the structures, r²SCAN+rVV10 converged them, and any other method is a single point on those. This sort of step hasn't been checked against measurements on surfaces. RPBE has no dispersion term, so can put a state that dispersion binds, as it does a large adsorbed molecule, far too high. The methods' agreement is therefore also counted without it. A search with twice the effort and another seed led DFT to a highest saddle or a product over 0.1 eV lower in 8 of 28 repeated cases (by up to 1.19 eV), and to another sort of outcome in 3. On bare oxides alone, it found a lower one in 4 of 7. Products in which the halogen has also taken the site of one of the surface's O weren't sought, so the series leave out the few that turned up. "], "members": [{"member": "amorphous SiO₂ with 1.4 free OH per nm²", "note": "O* + TaF₅ → O–TaF₄* + F*. Ta goes to a terminal O of the same Si atom. A learned potential found a saddle 0.5 eV lower, which doesn't lead to the named product. The Ta–O bond is already made at the path's start, and its forming may have a barrier. DFT also followed a path whose top lies 0.51 eV lower. No path was converged up to one of its minima, so a higher saddle may lie there. Other bonds have also changed by the path's end. The reacting Si is in a strained three-membered ring, so it's probably more reactive than most of a silica surface. It's on the prepared surface, which can rebuild to a lower form. Its own record lists a doubt. It counts from the gas bound at another site.", "r²SCAN+rVV10": 1.1, "HSE06-D3(BJ)": 1.14, "rev-vdW-DF2": 1.04, "RPBE": 1.28, "ωB97M-V": 1.11}, {"member": "bare MgO(100)", "note": "O* + TaF₅ → O–TaF₄* + F*. Ta goes to a bridging O of the same Mg atom. A learned potential found a saddle 1.0 eV lower, which doesn't lead to the named product. The Ta–O bond is already made at the path's start, and its forming may have a barrier. Its path's highest saddle is another motion's."}, {"member": "bare bixbyite In₂O₃(111)", "note": "O* + TaF₅ → O–TaF₄* + F*. Ta goes to a bridging O of the same In atom. The Ta–O bond is already made at the path's start, and its forming may have a barrier. The ligand lands beside the reacting atom. Its own record lists a doubt. It counts from the gas bound at another site. ", "r²SCAN+rVV10": 1.15, "HSE06-D3(BJ)": 1.19, "rev-vdW-DF2": 0.93, "RPBE": 0.63, "ωB97M-V": 1.23}, {"member": "bare monoclinic HfO₂(-111)", "note": "O* + TaF₅ → O–TaF₄* + F*. Ta goes to a bridging O that isn't bonded to that Hf atom. The Ta–O bond is already made at the path's start, and its forming may have a barrier. No path was converged up to one of its minima, so a higher saddle may lie there. Its own record lists a doubt.", "r²SCAN+rVV10": 0.58, "HSE06-D3(BJ)": 0.69, "rev-vdW-DF2": 0.69, "RPBE": 1.06, "ωB97M-V": 0.64}, {"member": "bare wurtzite ZnO(10-10)", "note": "O* + TaF₅ → O–TaF₄* + F*. Ta goes to a bridging O that isn't bonded to that Zn atom. The Ta–O bond is already made at the path's start, and its forming may have a barrier. Its own record lists a doubt. Its saddle is very loose, or another motion's.", "r²SCAN+rVV10": 1.0, "HSE06-D3(BJ)": 0.95, "rev-vdW-DF2": 0.87, "RPBE": 0.66, "ωB97M-V": 1.02}, {"member": "bare α-MoO₃(010)", "note": "O* + TaF₅ → O–TaF₄* + F*. Ta goes to a terminal O of the same Mo atom. No saddle was found on its path, and the barrier is unknown."}], "agreement": {"margin": 0.03, "all methods but RPBE": {"on_each_member's_sign": {"agree": 4, "disagree": 0}, "on_each_pair's_order": {"agree": 5, "disagree": 1}}, "all methods": {"on_each_member's_sign": {"agree": 4, "disagree": 0}, "on_each_pair's_order": {"agree": 2, "disagree": 3, "too_close_to_tell": 1}}, "HSE06-D3(BJ) against r²SCAN+rVV10": {"on_each_member's_sign": {"agree": 4, "disagree": 0}, "on_each_pair's_order": {"agree": 6, "disagree": 0}, "mean_difference": 0.035, "mean_absolute_difference_as_percent_of_the_mean_size": 6.3, "mean_absolute_difference_in_changes_between_members_as_percent_of_their_mean_size": 26.5}, "rev-vdW-DF2 against r²SCAN+rVV10": {"on_each_member's_sign": {"agree": 4, "disagree": 0}, "on_each_pair's_order": {"agree": 5, "disagree": 1}, "mean_difference": -0.075, "mean_absolute_difference_as_percent_of_the_mean_size": 13.6, "mean_absolute_difference_in_changes_between_members_as_percent_of_their_mean_size": 58.6}, "ωB97M-V against r²SCAN+rVV10": {"on_each_member's_sign": {"agree": 4, "disagree": 0}, "on_each_pair's_order": {"agree": 6, "disagree": 0}, "mean_difference": 0.0425, "mean_absolute_difference_as_percent_of_the_mean_size": 4.4, "mean_absolute_difference_in_changes_between_members_as_percent_of_their_mean_size": 13.8}, "RPBE against r²SCAN+rVV10": {"on_each_member's_sign": {"agree": 4, "disagree": 0}, "on_each_pair's_order": {"agree": 2, "disagree": 3, "too_close_to_tell": 1}, "mean_difference": -0.05, "mean_absolute_difference_as_percent_of_the_mean_size": 39.7, "mean_absolute_difference_in_changes_between_members_as_percent_of_their_mean_size": 194.5}}}, {"quantity": "the largest rise on the whole way from the reactants to the products, any desorption included, in eV", "methods_and_checks": ["A model of a step in thermal atomic layer etching. Materials and reagents are varied systematically, so this pair needn't be a known or workable etch. A star marks what is bound to the surface. Each gas is the one written molecule, though some would condense or form dimers, as those of Al and Ga do strongly. Plane-wave PAW DFT on slabs in the DFT code, with no zero-point terms. A learned potential proposed the structures, r²SCAN+rVV10 converged them, and any other method is a single point on those. This sort of step hasn't been checked against measurements on surfaces. RPBE has no dispersion term, so can put a state that dispersion binds, as it does a large adsorbed molecule, far too high. The methods' agreement is therefore also counted without it. A search with twice the effort and another seed led DFT to a highest saddle or a product over 0.1 eV lower in 8 of 28 repeated cases (by up to 1.19 eV), and to another sort of outcome in 3. On bare oxides alone, it found a lower one in 4 of 7. Products in which the halogen has also taken the site of one of the surface's O weren't sought, so the series leave out the few that turned up. "], "members": [{"member": "amorphous SiO₂ with 1.4 free OH per nm²", "note": "O* + TaF₅ → O–TaF₄* + F*. Ta goes to a terminal O of the same Si atom. A learned potential found a saddle 0.5 eV lower, which doesn't lead to the named product. The Ta–O bond is already made at the path's start, and its forming may have a barrier. DFT also followed a path whose top lies 0.51 eV lower. No path was converged up to one of its minima, so a higher saddle may lie there. Other bonds have also changed by the path's end. The reacting Si is in a strained three-membered ring, so it's probably more reactive than most of a silica surface. It's on the prepared surface, which can rebuild to a lower form. Its own record lists a doubt. It counts from the gas bound at another site.", "r²SCAN+rVV10": 1.1, "HSE06-D3(BJ)": 1.14, "rev-vdW-DF2": 1.04, "RPBE": 1.28, "ωB97M-V": 1.11}, {"member": "bare MgO(100)", "note": "O* + TaF₅ → O–TaF₄* + F*. Ta goes to a bridging O of the same Mg atom. A learned potential found a saddle 1.0 eV lower, which doesn't lead to the named product. The Ta–O bond is already made at the path's start, and its forming may have a barrier. Its path's highest saddle is another motion's."}, {"member": "bare bixbyite In₂O₃(111)", "note": "O* + TaF₅ → O–TaF₄* + F*. Ta goes to a bridging O of the same In atom. The Ta–O bond is already made at the path's start, and its forming may have a barrier. The ligand lands beside the reacting atom. Its own record lists a doubt. It counts from the gas bound at another site. ", "r²SCAN+rVV10": 1.15, "HSE06-D3(BJ)": 1.19, "rev-vdW-DF2": 0.93, "RPBE": 0.78, "ωB97M-V": 1.23}, {"member": "bare monoclinic HfO₂(-111)", "note": "O* + TaF₅ → O–TaF₄* + F*. Ta goes to a bridging O that isn't bonded to that Hf atom. The Ta–O bond is already made at the path's start, and its forming may have a barrier. No path was converged up to one of its minima, so a higher saddle may lie there. Its own record lists a doubt.", "r²SCAN+rVV10": 0.58, "HSE06-D3(BJ)": 0.69, "rev-vdW-DF2": 0.69, "RPBE": 1.06, "ωB97M-V": 0.64}, {"member": "bare wurtzite ZnO(10-10)", "note": "O* + TaF₅ → O–TaF₄* + F*. Ta goes to a bridging O that isn't bonded to that Zn atom. The Ta–O bond is already made at the path's start, and its forming may have a barrier. Its own record lists a doubt. Its saddle is very loose, or another motion's.", "r²SCAN+rVV10": 1.0, "HSE06-D3(BJ)": 0.95, "rev-vdW-DF2": 0.87, "RPBE": 0.66, "ωB97M-V": 1.02}, {"member": "bare α-MoO₃(010)", "note": "O* + TaF₅ → O–TaF₄* + F*. Ta goes to a terminal O of the same Mo atom. No saddle was found on its path, and the barrier is unknown."}], "agreement": {"margin": 0.03, "all methods but RPBE": {"on_each_member's_sign": {"agree": 4, "disagree": 0}, "on_each_pair's_order": {"agree": 5, "disagree": 1}}, "all methods": {"on_each_member's_sign": {"agree": 4, "disagree": 0}, "on_each_pair's_order": {"agree": 3, "disagree": 3}}, "HSE06-D3(BJ) against r²SCAN+rVV10": {"on_each_member's_sign": {"agree": 4, "disagree": 0}, "on_each_pair's_order": {"agree": 6, "disagree": 0}, "mean_difference": 0.035, "mean_absolute_difference_as_percent_of_the_mean_size": 6.3, "mean_absolute_difference_in_changes_between_members_as_percent_of_their_mean_size": 26.5}, "rev-vdW-DF2 against r²SCAN+rVV10": {"on_each_member's_sign": {"agree": 4, "disagree": 0}, "on_each_pair's_order": {"agree": 5, "disagree": 1}, "mean_difference": -0.075, "mean_absolute_difference_as_percent_of_the_mean_size": 13.6, "mean_absolute_difference_in_changes_between_members_as_percent_of_their_mean_size": 58.6}, "ωB97M-V against r²SCAN+rVV10": {"on_each_member's_sign": {"agree": 4, "disagree": 0}, "on_each_pair's_order": {"agree": 6, "disagree": 0}, "mean_difference": 0.0425, "mean_absolute_difference_as_percent_of_the_mean_size": 4.4, "mean_absolute_difference_in_changes_between_members_as_percent_of_their_mean_size": 13.8}, "RPBE against r²SCAN+rVV10": {"on_each_member's_sign": {"agree": 4, "disagree": 0}, "on_each_pair's_order": {"agree": 3, "disagree": 3}, "mean_difference": -0.0125, "mean_absolute_difference_as_percent_of_the_mean_size": 35.8, "mean_absolute_difference_in_changes_between_members_as_percent_of_their_mean_size": 169.6}}}, {"quantity": "the saddle's energy from the gas, in eV", "methods_and_checks": ["A model of a step in thermal atomic layer etching. Materials and reagents are varied systematically, so this pair needn't be a known or workable etch. A star marks what is bound to the surface. Each gas is the one written molecule, though some would condense or form dimers, as those of Al and Ga do strongly. Plane-wave PAW DFT on slabs in the DFT code, with no zero-point terms. A learned potential proposed the structures, r²SCAN+rVV10 converged them, and any other method is a single point on those. This sort of step hasn't been checked against measurements on surfaces. RPBE has no dispersion term, so can put a state that dispersion binds, as it does a large adsorbed molecule, far too high. The methods' agreement is therefore also counted without it. A search with twice the effort and another seed led DFT to a highest saddle or a product over 0.1 eV lower in 8 of 28 repeated cases (by up to 1.19 eV), and to another sort of outcome in 3. On bare oxides alone, it found a lower one in 4 of 7. Products in which the halogen has also taken the site of one of the surface's O weren't sought, so the series leave out the few that turned up. "], "members": [{"member": "amorphous SiO₂ with 1.4 free OH per nm²", "note": "O* + TaF₅ → O–TaF₄* + F*. Ta goes to a terminal O of the same Si atom. A learned potential found a saddle 0.5 eV lower, which doesn't lead to the named product. The Ta–O bond is already made at the path's start, and its forming may have a barrier. DFT also followed a path whose top lies 0.51 eV lower. No path was converged up to one of its minima, so a higher saddle may lie there. Other bonds have also changed by the path's end. The reacting Si is in a strained three-membered ring, so it's probably more reactive than most of a silica surface. It's on the prepared surface, which can rebuild to a lower form. Its own record lists a doubt.", "r²SCAN+rVV10": -0.27, "HSE06-D3(BJ)": -0.17, "rev-vdW-DF2": -0.04, "RPBE": 1.09, "ωB97M-V": -0.25}, {"member": "bare MgO(100)", "note": "O* + TaF₅ → O–TaF₄* + F*. Ta goes to a bridging O of the same Mg atom. A learned potential found a saddle 1.0 eV lower, which doesn't lead to the named product. The Ta–O bond is already made at the path's start, and its forming may have a barrier. Its path's highest saddle is another motion's."}, {"member": "bare bixbyite In₂O₃(111)", "note": "O* + TaF₅ → O–TaF₄* + F*. Ta goes to a bridging O of the same In atom. The Ta–O bond is already made at the path's start, and its forming may have a barrier. The ligand lands beside the reacting atom. Its own record lists a doubt. ", "r²SCAN+rVV10": -1.73, "HSE06-D3(BJ)": -1.66, "rev-vdW-DF2": -1.29, "RPBE": -0.51, "ωB97M-V": -1.75}, {"member": "bare monoclinic HfO₂(-111)", "note": "O* + TaF₅ → O–TaF₄* + F*. Ta goes to a bridging O that isn't bonded to that Hf atom. The Ta–O bond is already made at the path's start, and its forming may have a barrier. No path was converged up to one of its minima, so a higher saddle may lie there. Its own record lists a doubt.", "r²SCAN+rVV10": -3.0, "HSE06-D3(BJ)": -2.88, "rev-vdW-DF2": -2.32, "RPBE": -0.74, "ωB97M-V": -3.03}, {"member": "bare wurtzite ZnO(10-10)", "note": "O* + TaF₅ → O–TaF₄* + F*. Ta goes to a bridging O that isn't bonded to that Zn atom. The Ta–O bond is already made at the path's start, and its forming may have a barrier. Its own record lists a doubt. Its saddle is very loose, or another motion's.", "r²SCAN+rVV10": -2.13, "HSE06-D3(BJ)": -2.07, "rev-vdW-DF2": -1.58, "RPBE": -0.53, "ωB97M-V": -2.23}, {"member": "bare α-MoO₃(010)", "note": "O* + TaF₅ → O–TaF₄* + F*. Ta goes to a terminal O of the same Mo atom. No saddle was found on its path, and the barrier is unknown."}], "agreement": {"margin": 0.03, "all methods but RPBE": {"on_each_member's_sign": {"agree": 4, "disagree": 0}, "on_each_pair's_order": {"agree": 6, "disagree": 0}}, "all methods": {"on_each_member's_sign": {"agree": 3, "disagree": 1}, "on_each_pair's_order": {"agree": 5, "disagree": 0, "too_close_to_tell": 1}}, "HSE06-D3(BJ) against r²SCAN+rVV10": {"on_each_member's_sign": {"agree": 4, "disagree": 0}, "on_each_pair's_order": {"agree": 6, "disagree": 0}, "mean_difference": 0.0875, "mean_absolute_difference_as_percent_of_the_mean_size": 4.9, "mean_absolute_difference_in_changes_between_members_as_percent_of_their_mean_size": 2.4}, "rev-vdW-DF2 against r²SCAN+rVV10": {"on_each_member's_sign": {"agree": 4, "disagree": 0}, "on_each_pair's_order": {"agree": 6, "disagree": 0}, "mean_difference": 0.475, "mean_absolute_difference_as_percent_of_the_mean_size": 26.6, "mean_absolute_difference_in_changes_between_members_as_percent_of_their_mean_size": 17.0}, "ωB97M-V against r²SCAN+rVV10": {"on_each_member's_sign": {"agree": 4, "disagree": 0}, "on_each_pair's_order": {"agree": 6, "disagree": 0}, "mean_difference": -0.0325, "mean_absolute_difference_as_percent_of_the_mean_size": 2.4, "mean_absolute_difference_in_changes_between_members_as_percent_of_their_mean_size": 4.3}, "RPBE against r²SCAN+rVV10": {"on_each_member's_sign": {"agree": 3, "disagree": 1}, "on_each_pair's_order": {"agree": 5, "disagree": 0, "too_close_to_tell": 1}, "mean_difference": 1.61, "mean_absolute_difference_as_percent_of_the_mean_size": 90.3, "mean_absolute_difference_in_changes_between_members_as_percent_of_their_mean_size": 39.1}}}, {"quantity": "the adsorption energy, in eV", "methods_and_checks": ["A model of a step in thermal atomic layer etching. Materials and reagents are varied systematically, so this pair needn't be a known or workable etch. A star marks what is bound to the surface. Each gas is the one written molecule, though some would condense or form dimers, as those of Al and Ga do strongly. Plane-wave PAW DFT on slabs in the DFT code, with no zero-point terms. A learned potential proposed the structures, r²SCAN+rVV10 converged them, and any other method is a single point on those. This sort of step hasn't been checked against measurements on surfaces. RPBE has no dispersion term, so can put a state that dispersion binds, as it does a large adsorbed molecule, far too high. The methods' agreement is therefore also counted without it. A search with twice the effort and another seed led DFT to a highest saddle or a product over 0.1 eV lower in 8 of 28 repeated cases (by up to 1.19 eV), and to another sort of outcome in 3. On bare oxides alone, it found a lower one in 4 of 7. Products in which the halogen has also taken the site of one of the surface's O weren't sought, so the series leave out the few that turned up. "], "members": [{"member": "amorphous SiO₂ with 1.4 free OH per nm²", "note": "O* + TaF₅ → O–TaF₄* + F*. The gas is bound as an adduct, by its Ta to the surface's O. The reacting Si is in a strained three-membered ring, so it's probably more reactive than most of a silica surface. It's on the prepared surface, which can rebuild to a lower form. Its own record lists a doubt.", "r²SCAN+rVV10": -1.36, "HSE06-D3(BJ)": -1.3, "rev-vdW-DF2": -1.08, "RPBE": -0.19, "ωB97M-V": -1.36}, {"member": "bare MgO(100)", "note": "O* + TaF₅ → O–TaF₄* + F*. The gas is bound as an adduct, by its Ta to the surface's O. Its own record lists a doubt.", "r²SCAN+rVV10": -3.35, "HSE06-D3(BJ)": -3.46, "rev-vdW-DF2": -2.79, "RPBE": -1.68, "ωB97M-V": -3.31}, {"member": "bare bixbyite In₂O₃(111)", "note": "O* + TaF₅ → O–TaF₄* + F*. The gas is bound as an adduct, by its Ta to the surface's O. The ligand lands beside the reacting atom. Its own record lists a doubt.", "r²SCAN+rVV10": -2.88, "HSE06-D3(BJ)": -2.85, "rev-vdW-DF2": -2.22, "RPBE": -1.14, "ωB97M-V": -2.98}, {"member": "bare monoclinic HfO₂(-111)", "note": "O* + TaF₅ → O–TaF₄* + F*. The gas is bound as an adduct, by its Ta to the surface's O. Its own record lists a doubt.", "r²SCAN+rVV10": -3.58, "HSE06-D3(BJ)": -3.57, "rev-vdW-DF2": -3.01, "RPBE": -1.8, "ωB97M-V": -3.67}, {"member": "bare wurtzite ZnO(10-10)", "note": "O* + TaF₅ → O–TaF₄* + F*. The gas is bound as an adduct, by its Ta to the surface's O. Its own record lists a doubt.", "r²SCAN+rVV10": -3.13, "HSE06-D3(BJ)": -3.02, "rev-vdW-DF2": -2.45, "RPBE": -1.2, "ωB97M-V": -3.26}, {"member": "bare α-MoO₃(010)", "note": "O* + TaF₅ → O–TaF₄* + F*. The gas is bound as an adduct, by its Ta to the surface's O. HSE06-D3(BJ) is less sure here. Its own record lists a doubt.", "r²SCAN+rVV10": -0.8, "HSE06-D3(BJ)": -0.69, "rev-vdW-DF2": -0.55, "RPBE": 0.21, "ωB97M-V": -0.76}], "agreement": {"margin": 0.03, "all methods but RPBE": {"on_each_member's_sign": {"agree": 6, "disagree": 0}, "on_each_pair's_order": {"agree": 15, "disagree": 0}}, "all methods": {"on_each_member's_sign": {"agree": 5, "disagree": 1}, "on_each_pair's_order": {"agree": 15, "disagree": 0}}, "HSE06-D3(BJ) against r²SCAN+rVV10": {"on_each_member's_sign": {"agree": 6, "disagree": 0}, "on_each_pair's_order": {"agree": 15, "disagree": 0}, "mean_difference": 0.035, "mean_absolute_difference_as_percent_of_the_mean_size": 2.8, "mean_absolute_difference_in_changes_between_members_as_percent_of_their_mean_size": 7.1}, "rev-vdW-DF2 against r²SCAN+rVV10": {"on_each_member's_sign": {"agree": 6, "disagree": 0}, "on_each_pair's_order": {"agree": 15, "disagree": 0}, "mean_difference": 0.5, "mean_absolute_difference_as_percent_of_the_mean_size": 19.9, "mean_absolute_difference_in_changes_between_members_as_percent_of_their_mean_size": 16.4}, "ωB97M-V against r²SCAN+rVV10": {"on_each_member's_sign": {"agree": 6, "disagree": 0}, "on_each_pair's_order": {"agree": 15, "disagree": 0}, "mean_difference": -0.04, "mean_absolute_difference_as_percent_of_the_mean_size": 2.6, "mean_absolute_difference_in_changes_between_members_as_percent_of_their_mean_size": 6.8}, "RPBE against r²SCAN+rVV10": {"on_each_member's_sign": {"agree": 5, "disagree": 1}, "on_each_pair's_order": {"agree": 15, "disagree": 0}, "mean_difference": 1.55, "mean_absolute_difference_as_percent_of_the_mean_size": 61.6, "mean_absolute_difference_in_changes_between_members_as_percent_of_their_mean_size": 32.3}}}, {"quantity": "the reaction energy, in eV", "methods_and_checks": ["A model of a step in thermal atomic layer etching. Materials and reagents are varied systematically, so this pair needn't be a known or workable etch. A star marks what is bound to the surface. Each gas is the one written molecule, though some would condense or form dimers, as those of Al and Ga do strongly. Plane-wave PAW DFT on slabs in the DFT code, with no zero-point terms. A learned potential proposed the structures, r²SCAN+rVV10 converged them, and any other method is a single point on those. This sort of step hasn't been checked against measurements on surfaces. RPBE has no dispersion term, so can put a state that dispersion binds, as it does a large adsorbed molecule, far too high. The methods' agreement is therefore also counted without it. A search with twice the effort and another seed led DFT to a highest saddle or a product over 0.1 eV lower in 8 of 28 repeated cases (by up to 1.19 eV), and to another sort of outcome in 3. On bare oxides alone, it found a lower one in 4 of 7. Products in which the halogen has also taken the site of one of the surface's O weren't sought, so the series leave out the few that turned up. "], "members": [{"member": "amorphous SiO₂ with 1.4 free OH per nm²", "note": "O* + TaF₅ → O–TaF₄* + F*. The reacting Si is in a strained three-membered ring, so it's probably more reactive than most of a silica surface. It's on the prepared surface, which can rebuild to a lower form. It's to the lowest product that was found, and not the path's own. Its own record lists a doubt.", "r²SCAN+rVV10": -2.51, "HSE06-D3(BJ)": -2.45, "rev-vdW-DF2": -2.06, "RPBE": -1.23, "ωB97M-V": -2.46}, {"member": "bare MgO(100)", "note": "O* + TaF₅ → O–TaF₄* + F*. In its lowest product the halogen has also taken the site of an O, so its value isn't this step's alone."}, {"member": "bare bixbyite In₂O₃(111)", "note": "O* + TaF₅ → O–TaF₄* + F*. The ligand lands beside the reacting atom. Its own record lists a doubt.", "r²SCAN+rVV10": -2.31, "HSE06-D3(BJ)": -2.17, "rev-vdW-DF2": -1.57, "RPBE": -0.35, "ωB97M-V": -2.34}, {"member": "bare monoclinic HfO₂(-111)", "note": "O* + TaF₅ → O–TaF₄* + F*. It's to the lowest product that was found, and not the path's own. In that product the ligand is mainly on another metal atom than the reacting one. Its own record lists a doubt.", "r²SCAN+rVV10": -4.12, "HSE06-D3(BJ)": -4.08, "rev-vdW-DF2": -3.36, "RPBE": -1.81, "ωB97M-V": -4.1}, {"member": "bare wurtzite ZnO(10-10)", "note": "O* + TaF₅ → O–TaF₄* + F*. It's to the lowest product that was found, and not the path's own. Its own record lists a doubt.", "r²SCAN+rVV10": -2.7, "HSE06-D3(BJ)": -2.58, "rev-vdW-DF2": -2.07, "RPBE": -0.96, "ωB97M-V": -2.79}, {"member": "bare α-MoO₃(010)", "note": "O* + TaF₅ → O–TaF₄* + F*. HSE06-D3(BJ) is less sure here. It's to the lowest product that was found, and not the path's own. Its own record lists a doubt.", "r²SCAN+rVV10": -0.29, "HSE06-D3(BJ)": -0.28, "rev-vdW-DF2": -0.03, "RPBE": 0.85, "ωB97M-V": -0.06}], "agreement": {"margin": 0.03, "all methods but RPBE": {"on_each_member's_sign": {"agree": 4, "disagree": 0, "too_close_to_tell": 1}, "on_each_pair's_order": {"agree": 9, "disagree": 0, "too_close_to_tell": 1}}, "all methods": {"on_each_member's_sign": {"agree": 4, "disagree": 1}, "on_each_pair's_order": {"agree": 9, "disagree": 1}}, "HSE06-D3(BJ) against r²SCAN+rVV10": {"on_each_member's_sign": {"agree": 5, "disagree": 0}, "on_each_pair's_order": {"agree": 10, "disagree": 0}, "mean_difference": 0.074, "mean_absolute_difference_as_percent_of_the_mean_size": 3.1, "mean_absolute_difference_in_changes_between_members_as_percent_of_their_mean_size": 4.2}, "rev-vdW-DF2 against r²SCAN+rVV10": {"on_each_member's_sign": {"agree": 4, "disagree": 0, "too_close_to_tell": 1}, "on_each_pair's_order": {"agree": 9, "disagree": 0, "too_close_to_tell": 1}, "mean_difference": 0.568, "mean_absolute_difference_as_percent_of_the_mean_size": 23.8, "mean_absolute_difference_in_changes_between_members_as_percent_of_their_mean_size": 16.0}, "ωB97M-V against r²SCAN+rVV10": {"on_each_member's_sign": {"agree": 5, "disagree": 0}, "on_each_pair's_order": {"agree": 10, "disagree": 0}, "mean_difference": 0.036, "mean_absolute_difference_as_percent_of_the_mean_size": 3.5, "mean_absolute_difference_in_changes_between_members_as_percent_of_their_mean_size": 8.9}, "RPBE against r²SCAN+rVV10": {"on_each_member's_sign": {"agree": 4, "disagree": 1}, "on_each_pair's_order": {"agree": 9, "disagree": 1}, "mean_difference": 1.69, "mean_absolute_difference_as_percent_of_the_mean_size": 70.7, "mean_absolute_difference_in_changes_between_members_as_percent_of_their_mean_size": 37.5}}}]}